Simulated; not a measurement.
{"material": "Pm-3m YMg(110) on F-43m InAs(110)", "family": "metals on semiconductors and insulators", "design": {"substrate": "InAs", "film": "YMg", "fit": 1}, "method": "One abrupt interface between two stoichiometric slabs in vacuum, at 0 K, with the film strained to the substrate. Indices are on the axes of each space group's standard setting. Each crystal was relaxed beforehand in r²SCAN+rVV10 in VASP. The learned potential PET-MAD ranked its faces and endings, and with D3 chose the arrangement, and but for magnetic metals and some other magnets set the film's thinning and inner displacements and each slab's far face, which DFT holds as they are. r²SCAN+rVV10 in our DFT code (PAW, 480 eV, dipole correction) relaxed up to 6 Å on each side of the interface, and the same atoms of each slab alone, for up to three pairs of endings. The values are those of the pair with the highest work of separation less the cost of its two cuts, which is the potential's less what the bare slabs gain in DFT. Band edges are those of the unstrained bulk crystals in HSE06, plus any spin–orbit shift from r²SCAN in VASP, lined up by the atoms' potentials in each slab's middle, and followed to the interface along any field there.", "check_against_measurements": {"summary": "The barriers were compared with published measurements on 249 pairs, whatever face was measured and with a pair's two barriers related by its measured gap, and were 0.45 eV off for electrons and 0.53 for holes (root mean square), with the largest misses on wide gaps. Their differences between two substrates under one metal beat predicting none, though for electrons only narrowly without the gaps of over 5 eV, but those between two metals on one substrate didn't: they were 0.44 eV off against 0.38, though 70% of those measured at 0.2 eV or more had the right sign. The works were compared with those of 62 pairs, mostly from liquid drops on ceramics or glass and then raised by 28% (the median by which the solid metals' calculated surface energies exceed their liquids' measured surface tensions), and were 0.76 J/m² too high on average, most of all on nitrides, SiC and diamond, and their differences were worse than predicting none (1.04 against 0.54 J/m²). The dipole is unchecked. Where two metals' barriers were calculated to differ by 0.65 eV or more, the measured difference was typically a third of that, so a ranking of metals is the calculation's, and may not hold in real contacts. The 25 electron barriers that were calculated at 0.6 eV or less, with 1.5 eV or more for holes, were 0.5 eV too low on average. About a fifth of the library was added after this comparison: most of its magnets, ordered alloys and semimetals, every crystal of over 24 atoms, and those with Pr, Nd or a noble gas. Eleven electron barriers with those metals, seven of them Cr's, were then 0.77 eV off, or 0.43 without Cr on BN, which was 2.2 eV too low. Three more were stopped unfinished.", "properties": {"electron barrier": {"bar": "missed, with an error in a change of substrate of 0.63 eV, against a bar of 0.40 and 1.31 for predicting no change", "least_change_taken_as_resolved": "0.65 eV"}, "hole barrier": {"bar": "missed, with an error in a change of substrate of 0.80 eV, against a bar of 0.40 and 1.71 for predicting no change", "least_change_taken_as_resolved": "0.8 eV"}}, "failed": {"a barrier's change between two metals on one substrate": "an error of 0.44 eV, against a bar of 0.40 and 0.38 for predicting no change", "work of separation": "an error in a change of 1.04 J/m², against a bar of 0.45 and 0.54 for predicting no change"}}, "known_limit": "Against measurements of liquid metals on crystals with a gap, this method's works of separation did worse than predicting no change. They are those of ideal, clean faces, and can be many times the measured ones, above all on diamond, SiC and nitrides. Our DFT code often warns that a k-mesh, which is shifted off Γ, lacks the crystal's symmetry. For 107 bulk crystals with that warning, the HSE06 gaps were within 0.1 eV of VASP's. Its effect on the slabs is untested.", "warnings": ["Nothing tests how far the two crystals would react in time, or whether this interface could be grown. Other faces, endings or oxygen contents can give very different values."], "caution": "Some of these results are doubtful; see the notes after them.", "substrate": {"formula": "InAs", "space_group": "F-43m", "lattice_lengths_A": [6.088, 6.088, 6.088], "face": "(110)", "cells_in_the_ending": 1, "outer_planes_before_relaxing": "InAs, InAs at 2.2 Å", "on_the_relaxed_bare_face": "each element's outermost atom lies at a depth of 0.0 Å for As and 0.7 Å for In", "hse06_gap_eV": 0.29, "r2scan_rvv10_gap_without_spin_orbit_coupling_eV": 0.12, "spin_orbit_coupling_included": true, "bare_ionisation_energy_eV": 5.13, "bare_electron_affinity_eV": 4.83}, "film": {"formula": "YMg", "space_group": "Pm-3m", "lattice_lengths_A": [3.802, 3.802, 3.802], "face": "(110)", "cells_in_the_ending": 1, "outer_planes_before_relaxing": "YMg, YMg at 2.7 Å", "on_the_relaxed_bare_face": "each element's outermost atom lies at a depth of 0.0 Å for Mg and 0.3 Å for Y", "note": "The lattice lengths are the unstrained crystal's, and the bare levels the strained film's.", "bare_work_function_eV": 3.84}, "fit": "4 cells of YMg(110) on 3 of InAs(110), with [001] along [1-1-2], in 78.6 Å² and 106 atoms; the film is strained by −2.0% and −2.0% in the plane and +0.9% along its normal", "values": {"electron_barrier_eV": -0.58, "hole_barrier_eV": 0.87, "work_of_separation_J_per_m2": 1.86, "shortest_distance_across_A": 2.77, "interface_dipole_eV": -0.41}, "standard_errors": {"electron_barrier_eV": 0.58, "hole_barrier_eV": 0.58, "interface_dipole_eV": 0.58}, "definitions": {"electron_barrier_eV": "The substrate's conduction edge less the Fermi level.", "hole_barrier_eV": "The Fermi level less the substrate's valence edge.", "work_of_separation_J_per_m2": "The energy to part the interface into two relaxed slabs, with the film still strained.", "shortest_distance_across_A": "The shortest distance between an atom of the substrate and one of the film.", "interface_dipole_eV": "How far joining raises the film's levels against the substrate's, from where a common vacuum level puts them.", "standard_errors": "Rough allowances for tied endings, a field in a slab, charge in r²SCAN's bands or a semimetal's gap on the k-mesh. They aren't statistical, and leave out the method's own error."}, "search": ["the learned potential PET-MAD, with D3's dispersion, relaxed 32 placings, and has a work of separation of 1.87 J/m² for this one", "InAs ends, before relaxing and in one cell of its face, in InAs, InAs at 2.2 Å", "YMg ends, before relaxing and in one cell of its face, in YMg, YMg at 2.7 Å"], "other_endings": [], "bonding": "shortest distance across 2.77 Å (Mg–As, the film's atom first); contacts within 1.17 times their covalent radii and 0.7 Å of both atoms' shortest: Mg–As 5.1 per nm² at 2.77–2.92 Å, Y–As 7.6 per nm² at 2.80–3.10 Å, Mg–In 5.1 per nm² at 2.86–3.16 Å, Y–In 6.4 per nm² at 2.92–3.58 Å", "structure": {"cell_A": [[4.305, 6.088, 0.0], [-8.609, 6.088, 0.0], [0.0, 0.0, 48.0]], "symbols": "In As In As In As In As In As In As In As In As In As In As In As In As In As In As In As In As In As In As In As In As In As In As In As In As In As In As In As In As In As In As In As In As In As Y Mg Y Mg Y Mg Y Mg Y Mg Y Mg Y Mg Y Mg Y Mg Y Mg Y Mg Y Mg Y Mg Y Mg Y Mg Y Mg Y Mg Y Mg Y Mg Y Mg", "substrate_atoms": 66, "positions_from_the_learned_potential_A": [[-4.3, 6.52, 7.27], [-2.15, 7.81, 6.53], [-2.14, 9.12, 8.84], [-4.3, 10.64, 8.97], [-4.3, 6.11, 11.12], [-2.15, 7.64, 11.06], [-2.15, 9.13, 13.24], [-4.3, 10.65, 13.24], [-4.3, 6.09, 15.39], [-2.15, 7.61, 15.39], [-2.15, 9.13, 17.54], [-4.3, 4.57, 17.54], [-4.3, 6.09, 19.69], [-2.15, 7.61, 19.69], [-2.15, 9.13, 21.85], [-4.3, 10.65, 21.85], [-4.29, 6.12, 23.95], [-2.11, 7.59, 23.99], [-2.1, 9.23, 26.02], [-4.39, 10.49, 25.87], [-4.26, 6.16, 28.31], [-2.12, 8.13, 28.42], [0.0, 0.43, 7.27], [-6.45, 7.81, 6.53], [-6.45, 9.12, 8.84], [0.01, 4.55, 8.97], [0.0, 0.02, 11.12], [-6.45, 7.64, 11.06], [-6.46, 9.13, 13.24], [0.0, 4.57, 13.24], [-4.3, 12.18, 15.39], [-6.46, 7.61, 15.39], [2.15, 3.04, 17.54], [-4.3, 10.65, 17.54], [0.0, 0.0, 19.69], [-6.46, 7.61, 19.69], [2.15, 3.04, 21.85], [0.0, 4.57, 21.85], [-0.06, 0.06, 23.9], [-6.49, 7.57, 24.01], [2.03, 2.92, 26.2], [0.0, 4.63, 26.19], [-4.33, 11.48, 28.21], [-6.7, 7.53, 28.46], [0.0, 6.52, 7.27], [-2.15, 1.72, 6.53], [-2.14, 3.03, 8.84], [-4.3, 4.55, 8.97], [0.0, 6.11, 11.12], [-2.15, 1.55, 11.06], [-2.15, 3.04, 13.24], [-4.3, 4.57, 13.24], [-0.0, 6.09, 15.39], [2.15, 7.61, 15.39], [-2.15, 3.04, 17.54], [-0.0, 4.57, 17.54], [0.0, 6.09, 19.69], [2.15, 7.61, 19.69], [-2.15, 3.04, 21.85], [-4.3, 4.57, 21.85], [0.04, 6.09, 23.97], [-2.17, 1.59, 24.09], [-2.11, 3.03, 26.32], [-4.23, 4.64, 26.15], [-0.11, 6.02, 28.41], [-2.06, 1.78, 28.76], [-4.42, 3.68, 41.3], [-1.19, 3.68, 41.47], [-2.28, 2.16, 38.77], [-3.35, 5.2, 38.67], [-4.44, 3.68, 36.03], [-1.21, 3.68, 36.03], [-2.19, 2.16, 33.4], [-3.51, 5.03, 33.2], [-4.18, 3.35, 29.99], [-0.98, 3.8, 30.6], [-0.12, 0.63, 41.3], [-5.5, 6.72, 41.47], [-6.58, 5.2, 38.77], [0.95, 2.16, 38.67], [-0.13, 0.64, 36.03], [-5.51, 6.73, 36.03], [-6.7, 5.22, 33.41], [1.08, 2.29, 33.28], [-0.07, 0.77, 30.75], [-5.49, 6.43, 30.85], [-2.27, 6.72, 41.3], [0.96, 6.72, 41.47], [-0.13, 5.2, 38.77], [-1.2, 8.25, 38.67], [-2.28, 6.73, 36.03], [0.94, 6.73, 36.03], [-0.24, 5.21, 33.46], [-1.06, 8.39, 33.15], [-2.3, 6.67, 30.78], [1.02, 6.5, 30.98], [2.03, 3.68, 41.3], [-3.35, 9.76, 41.47], [-4.43, 8.24, 38.77], [3.1, 5.2, 38.67], [2.02, 3.68, 36.03], [-3.36, 9.77, 36.03], [-4.35, 8.21, 33.34], [2.98, 5.12, 33.26], [2.33, 3.53, 30.41], [-3.08, 9.85, 30.64]], "relaxed_positions_A": [[-4.3, 6.52, 7.27], [-2.15, 7.81, 6.53], [-2.14, 9.12, 8.84], [-4.3, 10.64, 8.97], [-4.3, 6.11, 11.12], [-2.15, 7.64, 11.06], [-2.15, 9.13, 13.24], [-4.3, 10.65, 13.24], [-4.3, 6.09, 15.39], [-2.15, 7.61, 15.39], [-2.15, 9.13, 17.54], [-4.3, 4.57, 17.54], [-4.3, 6.09, 19.69], [-2.15, 7.61, 19.69], [-2.15, 9.13, 21.85], [-4.3, 10.65, 21.85], [-4.29, 6.13, 23.96], [-2.11, 7.6, 23.97], [-2.08, 9.24, 26.02], [-4.39, 10.49, 25.86], [-4.22, 6.17, 28.32], [-2.11, 8.22, 28.45], [0.0, 0.43, 7.27], [-6.45, 7.81, 6.53], [-6.45, 9.12, 8.84], [0.01, 4.55, 8.97], [0.0, 0.02, 11.12], [-6.45, 7.64, 11.06], [-6.46, 9.13, 13.24], [0.0, 4.57, 13.24], [-4.3, 12.18, 15.39], [-6.46, 7.61, 15.39], [2.15, 3.04, 17.54], [-4.3, 10.65, 17.54], [0.0, 0.0, 19.69], [-6.46, 7.61, 19.69], [2.15, 3.04, 21.85], [0.0, 4.57, 21.85], [-0.06, 0.06, 23.92], [-6.49, 7.6, 24.01], [2.03, 2.92, 26.25], [-0.0, 4.63, 26.19], [-4.29, 11.46, 28.22], [-6.68, 7.55, 28.48], [0.0, 6.52, 7.27], [-2.15, 1.72, 6.53], [-2.14, 3.03, 8.84], [-4.3, 4.55, 8.97], [0.0, 6.11, 11.12], [-2.15, 1.55, 11.06], [-2.15, 3.04, 13.24], [-4.3, 4.57, 13.24], [0.0, 6.09, 15.39], [2.15, 7.61, 15.39], [-2.15, 3.04, 17.54], [0.0, 4.57, 17.54], [0.0, 6.09, 19.69], [2.15, 7.61, 19.69], [-2.15, 3.04, 21.85], [-4.3, 4.57, 21.85], [0.03, 6.08, 23.99], [-2.17, 1.6, 24.08], [-2.13, 3.02, 26.36], [-4.23, 4.66, 26.13], [-0.31, 5.99, 28.43], [-2.12, 1.82, 28.81], [-4.4, 3.65, 41.34], [-1.16, 3.65, 41.5], [-2.25, 2.13, 38.8], [-3.32, 5.17, 38.7], [-4.41, 3.65, 36.06], [-1.18, 3.65, 36.06], [-2.17, 2.14, 33.43], [-3.45, 5.05, 33.26], [-4.26, 3.43, 30.11], [-1.03, 3.78, 30.5], [-0.09, 0.6, 41.34], [-5.47, 6.69, 41.5], [-6.56, 5.17, 38.8], [0.98, 2.13, 38.7], [-0.1, 0.61, 36.06], [-5.48, 6.7, 36.06], [-6.63, 5.16, 33.39], [1.08, 2.18, 33.35], [-0.06, 0.74, 30.75], [-5.51, 6.47, 30.85], [-2.24, 6.69, 41.34], [0.99, 6.69, 41.5], [-0.1, 5.17, 38.8], [-1.17, 8.22, 38.7], [-2.25, 6.7, 36.06], [0.97, 6.7, 36.06], [-0.16, 5.14, 33.43], [-1.05, 8.31, 33.22], [-2.36, 6.69, 30.79], [1.03, 6.53, 30.92], [2.06, 3.65, 41.34], [-3.32, 9.73, 41.5], [-4.4, 8.21, 38.8], [3.13, 5.17, 38.7], [2.05, 3.65, 36.06], [-3.33, 9.74, 36.06], [-4.34, 8.21, 33.35], [3.06, 5.14, 33.31], [2.33, 3.51, 30.54], [-3.12, 9.83, 30.67]], "largest_force_eV_per_A": 0.022}, "notes_on_the_results": {"warnings": ["r²SCAN all but closes InAs's gap, so its edges are less sure.", "The Fermi level has reached r²SCAN's own conduction band, whose carriers hold it back, so the barriers are less sure. The edges are read just behind the relaxed atoms.", "A negative barrier's size isn't reliable, since the edges were corrected after the charge had settled, and the k-mesh misses the band's extremum. It means that there is little or no barrier, and that the other is about the gap."]}, "run_times": ["structure search with the learned potential PET-MAD and D3 (106 atoms): 157 s on 16 vCPUs (Intel Xeon).", "r²SCAN+rVV10 potentials and edges of a bulk crystal in our DFT code (2 atoms): 4 s on 16 vCPUs (AMD EPYC).", "HSE06 band edges of a bulk crystal in our DFT code (2 atoms): 6 s on 16 vCPUs (AMD EPYC).", "r²SCAN+rVV10 relaxation of a slab in our DFT code, 3 runs (40 to 106 atoms): 52 to 275 s each on 16 vCPUs (Intel Xeon).", "r²SCAN+rVV10 single point of a slab in our DFT code, 3 runs (40 to 106 atoms): 27 to 439 s each on 16 vCPUs (Intel Xeon)."]}